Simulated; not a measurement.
{"formula": "Rb2Ge3P3", "space_group": "C2/m", "property": "effective masses", "method": {"name": "r²SCAN+rVV10 without spin–orbit coupling or phonons, as the bare bands' conductivity masses, averaged over each edge's carriers at 300 K", "program": "The DFT code and BoltzTraP2 26.3.1", "known_error": "In our tests against HSE06 with spin–orbit coupling, r²SCAN's mean masses were 8% off for the electrons of 12 semiconductors and 13% off for the holes of nine, which were mostly too light."}, "notes": ["A carrier's mass is the harmonic mean over directions.", "The distance to the next band is the least at one k-point, among the states within 0.1 eV of the edge.", "Coordinates of k are in the reciprocal axes of the conventional cell.", "The remaining notes are on the crystal's structure and ground state.", "The gap in r²SCAN+rVV10 is typically 20 to 30% too narrow, by our tests."], "structure": {"cell": {"a": 18.472, "b": 3.661, "c": 12.784, "beta": 95.56}, "sites": [["Rb", "4i", 0.138, 0, 0.0384], ["Rb", "4i", 0.1843, 0, 0.3761], ["Ge", "4i", 0.0169, 0, 0.2411], ["Ge", "4i", 0.0394, 0, 0.5847], ["Ge", "4i", 0.3422, 0, 0.2366], ["P", "4i", 0.2317, 0, 0.8082], ["P", "4i", 0.3798, 0, 0.4207], ["P", "4i", 0.4517, 0, 0.1593]], "relaxed_in": "r²SCAN+rVV10", "starting_structure": "a guess, made by putting other elements into another crystal's structure, and relaxing or resizing it with learned potentials"}, "values": {"electron_mass_mₑ": 0.91, "electron_masses_by_direction_mₑ": {"along b": 0.5, "at 14° from the normal to the bc plane": 1.1, "at 14° from c": 2.4}, "electron_density_of_states_mass_mₑ": 1.5, "effective_density_of_conduction_states_at_300_K_per_cm3": 4.8e+19, "conduction_bottom_at": "near k = (1, 0.38, 0)", "distance_to_the_next_conduction_band_eV": 0.26, "hole_mass_mₑ": 1.6, "hole_masses_by_direction_mₑ": {"at 2° from a": 0.78, "along b": 2.4, "at 2° from the normal to the ab plane": 6.2}, "hole_density_of_states_mass_mₑ": 2.8, "effective_density_of_valence_states_at_300_K_per_cm3": 1.2e+20, "valence_top_at": "near k = (1, 0.09, 0)", "distance_to_the_next_valence_band_eV": 0.05}, "ground_state": {"method": "r²SCAN+rVV10", "program": "dft", "energy_above_hull_meV_per_atom": 0, "magnetic_order": "none"}, "run_times": {"this_property": ["r²SCAN+rVV10 single point with band energies, 5 runs (16 atoms, 40 k-points): from 8 s (bands at 43 k-points) to 40 s (bands at 320 k-points) on 16 vCPUs, summing to 1.8 min.", "r²SCAN+rVV10 single point with band energies (16 atoms, 40 k-points, bands at 2 k-points): 15 s on 4 vCPUs (Intel Xeon).", "BoltzTraP2, band interpolation and Boltzmann transport (16 atoms, 6 bands, 534 irreducible k-points): 4 s on 4 vCPUs (Intel Xeon).", "Together these used 30 vCPU-minutes."]}}